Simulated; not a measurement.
{"formula": "Nb2NiTe5", "space_group": "Cmcm", "property": "orbital make-up of the electronic states", "method": {"name": "r²SCAN+rVV10, with Löwdin's projections of the states", "program": "our DFT code", "known_error": "In our tests on 61 crystals, our DFT code and VASP agreed within 0.05 eV on a centre and 1 point on a share nine times in ten, but another choice of orbitals often changes a share by 10 to 60% of itself, and typically moves a centre by 0.1 eV, or by 0.3 for an early metal's d and 0.7 for a metal's p."}, "notes": ["Our DFT code projects the states on free atoms' orbitals, made orthogonal by Löwdin's method, and our own script averages over energy, so counts and shares are approximate.", "A shell's centre is the mean energy of the middle 80% of its filled states, over all its element's atoms, and its marks are the means around their 10% and 90% points. Its count includes its share of the bonds, so a formally empty shell has one too.", "Energies are from the Fermi level, and states are counted down to −12 eV, or −17 for Nb 4d, Te 5s and Te 5p. A shell may have gaps between its marks, so its centre is a mean and needn't be a level. Weight in a distant band can pull a mark far out, and the centre too.", "Densities of states are of both spins, and are converged to about 5%, except beside narrow peaks and in dips. Those at the Fermi level are averaged over about 0.1 eV, so beside a steep edge they take in its tail.", "The rest of the states lies in shells that aren't named, such as most elements' outer s, or in no orbital, as between the atoms. Most metals' empty p shells aren't projected on, so their neighbours' counts and shares take in part of that weight.", "These states are calculated without spin–orbit coupling, which would split Te 5p."], "structure": {"cell": {"a": 3.628, "b": 14.136, "c": 16.729}, "sites": [["Ni", "4c", 0, 0.211, 0.25], ["Nb", "8f", 0, 0.2726, 0.6128], ["Te", "4c", 0, 0.8339, 0.25], ["Te", "8f", 0, 0.0853, 0.1456], ["Te", "8f", 0, 0.3584, 0.0446]], "relaxed_in": "r²SCAN+rVV10", "starting_structure": "a guess, made by putting other elements into another crystal's structure, and relaxing or resizing it with learned potentials"}, "values": {"filled_shells": {"Ni 3d": {"electrons_per_atom": 8.9, "centre_eV": -2.06, "lower_mark_eV": -3.6, "upper_mark_eV": -0.8}, "Nb 4d": {"electrons_per_atom": 4.3, "centre_eV": -2.64, "lower_mark_eV": null, "upper_mark_eV": -0.6}, "Te 5s": {"electrons_per_atom": 1.8, "centre_eV": -11.4, "lower_mark_eV": -12.3, "upper_mark_eV": -7.5}, "Te 5p": {"electrons_per_atom": 4.2, "centre_eV": -3.05, "lower_mark_eV": -5.0, "upper_mark_eV": -1.0}}, "states_at_the_fermi_level_per_eV_per_atom": 0.24, "mean_states_per_eV_per_atom_in_ranges_from_the_fermi_level": {"−1.5 to 0 eV": 0.74, "−0.3 to 0 eV": 0.41, "0 to 0.3 eV": 0.17, "0 to 1.5 eV": 0.65}, "shares_at_the_fermi_level_percent": {"Nb 4d": 46, "Te 5p": 35, "Ni 3d": 14, "Te 5s": 1, "the rest": 3}, "states_at_the_fermi_level_per_eV_per_atom_of_its_element": {"Ni 3d": 0.27, "Nb 4d": 0.45, "Te 5s": 0.005, "Te 5p": 0.14}}, "ground_state": {"method": "r²SCAN+rVV10", "program": "our DFT code", "energy_above_hull_meV_per_atom": 8, "magnetic_order": "none"}, "notes_on_the_results": {"notes": ["Part of Nb 4d lies far down, among the s bands, which pull its lower mark down to −7.0 eV, so that isn't given as a value.", "Within 1.5 eV of the Fermi level the density of states, per eV and atom and averaged over about 0.1 eV, is highest (1.34) at +1.10 eV. Within 1.5 eV of the Fermi level it is lowest (0.16) at +0.15 eV."]}, "run_times": {"this_property": ["Our DFT code, r²SCAN+rVV10 single point with density of states (16 atoms, 300 k-points, 1,444-point k-mesh for the density of states): 2.1 min on 16 vCPUs (AMD EPYC)."]}}